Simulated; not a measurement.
{"formula": "FrGd2F7", "space_group": "Cmmm", "property": "effective masses", "method": {"name": "r²SCAN without spin–orbit coupling or phonons, as the bare bands' conductivity masses, averaged over each edge's carriers at 300 K", "program": "The DFT code and BoltzTraP2 26.3.1"}, "notes": ["A carrier's mass is the harmonic mean over directions.", "The distance to the next band is the least at one k-point, among the states within 0.1 eV of the edge.", "Spin–orbit coupling on its heavy atoms can change the masses markedly.", "The moments are held in their order, which a real crystal may have lost at 300 K. Another order, even of nearly the same energy, can halve or double a heavy mass.", "Values are capped at 50 mₑ. A heavier mass is only rough, and the interpolation's noise can make it far too light.", "The remaining notes are on the crystal's structure and ground state.", "Nearly all the compounds of Fr from which the hull is built are copies of like elements' compounds, so a missing competing phase is likelier than usual.", "The gap of a halide in r²SCAN is typically 25 to 35% too narrow, by our tests.", "With spin–orbit coupling a gap in r²SCAN is usually too narrow, so it needn't be nearer the real one than the gap without.", "r²SCAN can choose the wrong magnetic order, or give one to a crystal that really has none."], "caution": "Some of these results are doubtful; see the notes after them.", "values": {"electron_mass_mₑ": "over 50", "electron_masses_by_direction_mₑ": {"along a": "over 50", "along c": "over 50", "along b": "over 50"}, "electron_density_of_states_mass_mₑ": 42, "effective_density_of_conduction_states_at_300_K_per_cm3": 6.7e+21, "distance_to_the_next_conduction_band_of_its_spin_eV": 0.0, "hole_mass_mₑ": 16, "hole_masses_by_direction_mₑ": {"along a": 6.5, "along c": "over 50", "along b": "over 50"}, "hole_density_of_states_mass_mₑ": 16, "effective_density_of_valence_states_at_300_K_per_cm3": 1.7e+21, "distance_to_the_next_valence_band_of_its_spin_eV": 0.0}, "structure": {"cell": {"a": 7.139, "b": 11.801, "c": 4.487}, "sites": [["Fr", "2a", 0, 0, 0], ["Gd", "4j", 0, 0.3086, 0.5], ["F", "2c", 0.5, 0, 0.5], ["F", "4i", 0, 0.2989, 0], ["F", "8q", 0.1886, 0.1494, 0.5]], "relaxed_in": "r²SCAN", "starting_structure": "a guess, made by putting other elements into another crystal's structure, with its cell estimated from like compounds, by learned potentials and a fit to DFT's volumes"}, "ground_state": {"method": "r²SCAN", "program": "dft", "energy_above_hull_meV_per_atom": 0, "magnetic_order": "antiferromagnetic", "kind_of_order_is_decided_in_this_method": false}, "notes_on_the_results": {"notes": ["Electrons: 77 mₑ along a, over 5700 along c and over 5700 along b, with a harmonic mean of 230. Their density-of-states mass, with all bands and valleys, is 41.5 mₑ. At the edge's own wavevector, the next band of its spin lies 0.02 eV higher. Among the states within 0.1 eV of the edge, that vertical distance falls to zero.", "Holes: 6.53 mₑ along a, 58 along c and 71 along b, with a harmonic mean of 16.3. Their density-of-states mass, with all bands and valleys, is 16.4 mₑ. At the edge's own wavevector, the next band of its spin lies 0.04 eV lower. Among the states within 0.1 eV of the edge, that vertical distance falls to zero.", "HSE06 puts a band edge in another valley, so the masses may differ from these.", "The conduction bottom is probably gadolinium's empty 4f level, as it chiefly was in 161 of the 162 similar crystals with such heavy electrons whose edges we analysed. The electrons' masses then depend strongly on where that level falls, and in one repeat a second code's was nearly three times as heavy.", "The magnetic cell is twice as large as the crystal's primitive cell. That folds the bands, so the next band can be the same one, brought from another wavevector.", "The remaining notes are on the crystal's structure and ground state.", "The magnetic order is undecided, since the lowest states are too close to rank with confidence.", "The gap depends on the order: in r²SCAN and on the same k-points, another state, with a net moment of 14.0 μB per formula unit, has a gap that is 0.08 eV narrower."], "on_the_method": {"known_error": "We have no test on magnets or on bands as narrow as its electrons' and holes', whose masses depend strongly on the functional, and whose real carriers often hop as small polarons."}}, "run_times": {"this_property": ["r²SCAN single point with band energies, 7 runs (20 atoms, 128 k-points, spin-polarised): from 29 s (bands at 30 k-points) to 65 s (bands at 160 k-points) on 16 vCPUs (AMD EPYC), summing to 5.8 min.", "BoltzTraP2, band interpolation and Boltzmann transport (20 atoms, 54 bands, 190 irreducible k-points): 14 s on 4 vCPUs (AMD EPYC).", "Together these used 94 vCPU-minutes."]}}